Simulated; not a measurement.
{"formula": "Ca2AgGa7", "space_group": "P4mm", "property": "plasma frequency and Fermi velocity", "method": {"name": "r²SCAN", "program": "The DFT code and BoltzTraP2 26.3.1", "known_error": "In our tests on 28 metals, its plasma frequencies missed the measured ones by 13% in the median and were mostly too high, most of all in the magnets Fe and FeSn, at 1.7 and 2.6 times the measured."}, "notes": ["BoltzTraP2 interpolated the bands from 1734 irreducible k-points. The sums over the Fermi surface are at 300 K, without spin–orbit coupling. The plasma frequency is Drude's, unscreened. All electrons are taken to have one mean free path λ, which isn't calculated. Correlations that make electrons heavier are left out."], "values": {"plasma_frequency_eV": 5.12, "rms_fermi_velocity_1e5_m_per_s": 9.98, "resistivity_times_mean_free_path_1e-16_ohm_m2": 19.6, "lowest_plasma_frequency_eV": 1.6, "highest_plasma_frequency_eV": 6.16, "resistivity_times_mean_free_path_along_best_axis_1e-16_ohm_m2": 13.7, "resistivity_times_mean_free_path_along_worst_axis_1e-16_ohm_m2": 147}, "structure": {"cell": {"a": 4.193, "c": 11.271}, "sites": [["Ca", "1a", 0, 0, 0], ["Ca", "1b", 0.5, 0.5, 0.4992], ["Ag", "1a", 0, 0, 0.3866], ["Ga", "1a", 0, 0, 0.6119], ["Ga", "1b", 0.5, 0.5, 0.1067], ["Ga", "1b", 0.5, 0.5, 0.8877], ["Ga", "2c", 0.5, 0, 0.2431], ["Ga", "2c", 0.5, 0, 0.7512]], "relaxed_in": "r²SCAN", "starting_structure": "a guess, made by putting other elements into another crystal's structure, and relaxing or resizing it with learned potentials"}, "ground_state": {"method": "r²SCAN", "program": "dft", "energy_above_hull_meV_per_atom": 3, "magnetic_order": "none"}, "notes_on_the_results": {"notes": ["The plasma frequency is 6.16 eV in the ab plane and 1.60 along c, with a root mean square of 5.12. On their own k-mesh, these sums have 0.20 states per eV and atom at the Fermi level.", "The resistivity times λ is 13.7 × 10⁻¹⁶ Ω m² in the ab plane and 147 along c, with a harmonic mean of 19.6."]}, "run_times": {"this_property": ["r²SCAN single point with band energies (10 atoms, 256 k-points, bands at 50 k-points): 25 s on 4 vCPUs (AMD EPYC).", "r²SCAN single point with band energies, 8 runs (10 atoms, 256 k-points): from 15 s (bands at 105 k-points) to 67 s (bands at 1,734 k-points) on 16 vCPUs (AMD EPYC), summing to 4.1 min.", "BoltzTraP2, band interpolation and Boltzmann transport, 5 runs (10 atoms, 5 bands): from 5 s (50 irreducible k-points) to 23 s (1,734 irreducible k-points) on 4 vCPUs (AMD EPYC), summing to 47 s.", "Together these used 70 vCPU-minutes."]}}